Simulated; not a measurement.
{"material": "Pmn2₁ Cu₂ZnSiS₄(110) on P4₂/mnm MnF₂(101)", "family": "junctions of semiconductors and insulators", "design": {"substrate": "MnF2", "film": "Cu2ZnSiS4", "fit": 1}, "method": "One abrupt interface between two stoichiometric slabs in vacuum, at 0 K, with the film strained to the substrate. Indices are on the axes of each space group's standard setting. Each crystal was relaxed beforehand in r²SCAN+rVV10 in VASP. The learned potential PET-MAD ranked its faces and endings, and with D3 chose the arrangement, and but for magnetic metals and some other magnets set the film's thinning and inner displacements and each slab's far face, which DFT holds as they are. r²SCAN+rVV10 in our DFT code (PAW, 480 eV, dipole correction) relaxed up to 6 Å on each side of the interface, and the same atoms of each slab alone, for up to three pairs of endings. The values are those of the pair with the highest work of separation less the cost of its two cuts, which is the potential's less what the bare slabs gain in DFT. Band edges are those of the unstrained bulk crystals in HSE06, plus any spin–orbit shift from r²SCAN in VASP, lined up by the atoms' potentials in each slab's middle, and followed to the interface along any field there.", "check_against_measurements": {"summary": "The valence offsets were compared with published measurements on 103 pairs, whatever face was measured, and the conduction offsets on 40, many of them derived from measured gaps. They were 0.91 and 0.93 eV off (root mean square). Half of the valence offsets were within 0.38 eV, but 19 missed by over 1 eV, and the worst by 3.9 eV. Sorted afterwards, those with a face that is said to be made neutral by a partly filled plane, or with a warning of a field, did no better than predicting no change, and those with a gap of over 6 eV were about 1.2 eV off. The work and the dipole are unchecked. About a fifth of the library was added after this comparison: most of its magnets, ordered alloys and semimetals, every crystal of over 24 atoms, and those with Pr, Nd or a noble gas.", "properties": {"valence offset": {"bar": "missed, with a mean error in a change of 0.92 eV, against a bar of 0.35 and 1.76 for predicting no change", "least_change_taken_as_resolved": "0.95 eV"}, "conduction offset": {"bar": "missed, with a mean error in a change of 0.70 eV, against a bar of 0.35 and 1.42 for predicting no change", "least_change_taken_as_resolved": "0.95 eV"}}}, "warnings": ["HSE06 can miss a magnet's gap by over 1 eV. It makes those of iron(III)'s and chromium(III)'s oxides too wide, and those of manganese(II)'s compounds too narrow.", "Nothing tests how far the two crystals would react in time, or whether this interface could be grown. Other faces, endings or oxygen contents can give very different values."], "substrate": {"formula": "MnF2", "space_group": "P4_2/mnm", "lattice_lengths_A": [4.835, 4.835, 3.29], "face": "(101)", "cells_in_the_ending": 1, "outer_planes_before_relaxing": "F₂, Mn₂ at 0.8 Å, F₂ at 1.7 Å, F₂ at 2.7 Å", "on_the_relaxed_bare_face": "each element's outermost atom lies at a depth of 0.0 Å for F and 0.8 Å for Mn", "space_group_note": "The group is that without the spins. The cell was relaxed in a magnetic order of lower symmetry.", "hse06_gap_eV": 4.82, "r2scan_rvv10_gap_without_spin_orbit_coupling_eV": 2.88, "spin_orbit_coupling_included": false, "bare_ionisation_energy_eV": 7.04, "bare_electron_affinity_eV": 2.23}, "film": {"formula": "Cu2ZnSiS4", "space_group": "Pmn2_1", "lattice_lengths_A": [7.283, 6.384, 6.099], "face": "(110)", "cells_in_the_ending": 1, "outer_planes_before_relaxing": "ZnS, CuS at 0.4 Å, CuS at 1.1 Å, SiS at 1.6 Å", "on_the_relaxed_bare_face": "each element's outermost atom lies at a depth of 0.0 Å for S, 0.7 Å for Zn, 0.9 Å for Cu and 1.6 Å for Si", "note": "The lattice lengths are the unstrained crystal's, and the bare levels the strained film's.", "hse06_gap_eV": 2.7, "r2scan_rvv10_gap_without_spin_orbit_coupling_eV": 1.81, "spin_orbit_coupling_included": true, "bare_ionisation_energy_eV": 5.65, "bare_electron_affinity_eV": 2.95}, "fit": "1 cell of Cu₂ZnSiS₄(110) on 2 of MnF₂(101), with [001] along [10-1], in 56.6 Å² and 148 atoms; the film is strained by −0.1% and −4.1% in the plane and +1.8% along its normal", "values": {"valence_offset_eV": 1.44, "conduction_offset_eV": -0.68, "work_of_separation_J_per_m2": 0.41, "shortest_distance_across_A": 2.09, "interface_dipole_eV": 0.04, "alignment": "straddling (type I), with the lower conduction edge in Cu₂ZnSiS₄ and the higher valence edge in Cu₂ZnSiS₄"}, "standard_errors": {}, "definitions": {"valence_offset_eV": "The film's valence edge less the substrate's.", "conduction_offset_eV": "The film's conduction edge less the substrate's.", "work_of_separation_J_per_m2": "The energy to part the interface into two relaxed slabs, with the film still strained.", "shortest_distance_across_A": "The shortest distance between an atom of the substrate and one of the film.", "interface_dipole_eV": "How far joining raises the film's levels against the substrate's, from where a common vacuum level puts them."}, "search": ["the learned potential PET-MAD, with D3's dispersion, relaxed 32 placings, and has a work of separation of 0.53 J/m² for this one", "MnF₂ ends, before relaxing and in one cell of its face, in F₂, Mn₂ at 0.8 Å, F₂ at 1.7 Å, F₂ at 2.7 Å", "Cu₂ZnSiS₄ ends, before relaxing and in one cell of its face, in ZnS, CuS at 0.4 Å, CuS at 1.1 Å, SiS at 1.6 Å", "the potential has no spin, and was given Zn in place of Mn", "in the search, magnetic MnF₂ kept its bulk's structure throughout"], "other_endings": [], "bonding": "shortest distance across 2.09 Å (Zn–F, the film's atom first); contacts within 1.17 times their covalent radii and 0.7 Å of both atoms' shortest: Zn–F 1.8 per nm² at 2.09 Å, S–Mn 1.8 per nm² at 2.57 Å", "magnetism": ["bulk MnF₂ is antiferromagnetic, with 4.6 µB on Mn, which came lowest from 7 collinear starts in VASP's r²SCAN before it was relaxed, by 15 meV for each magnetic atom; longer and non-collinear orders weren't tried, and the real crystal's may differ", "in our DFT code's spheres, which differ from VASP's, its magnetic atoms nearest the interface have 4.0 to 4.1 µB on Mn, against 4.1 µB on Mn at the bare face; inside the slab they have 4.2 µB on Mn", "MnF₂'s cells are counted as magnetic ones, and its slab's moments needn't cancel", "with spins started as in the bulk, the joined cell has 0.0 µB, and its parts 0.0"], "moments_of_the_structures_atoms_bohr_magnetons": [0.0, -0.0, 4.17, -4.17, -0.03, 0.03, -0.03, 0.03, 4.2, -4.2, -0.03, 0.03, -0.03, 0.03, 4.2, -4.2, -0.03, 0.03, -0.03, 0.03, 4.2, -4.2, -0.03, 0.03, -0.03, 0.03, 4.2, -4.2, -0.03, 0.03, -0.03, 0.03, 4.2, -4.19, -0.04, 0.03, -0.03, 0.02, 4.07, -4.1, -0.0, -0.0, 0.0, -0.0, 4.17, -4.17, -0.03, 0.03, -0.03, 0.03, 4.2, -4.2, -0.03, 0.03, -0.03, 0.03, 4.2, -4.2, -0.03, 0.03, -0.03, 0.03, 4.2, -4.2, -0.03, 0.03, -0.03, 0.03, 4.2, -4.2, -0.03, 0.03, -0.03, 0.03, 4.18, -4.19, -0.04, 0.03, -0.02, 0.04, 4.13, -4.04, -0.01, 0.0, 0.0, -0.0, 0.0, 0.0, 0.0, -0.0, -0.0, 0.0, -0.0, 0.0, 0.0, -0.0, -0.0, 0.0, 0.0, 0.0, 0.0, -0.0, -0.0, 0.0, 0.0, -0.0, 0.0, 0.0, -0.0, 0.0, 0.0, -0.0, 0.0, 0.0, 0.0, -0.0, 0.0, -0.0, -0.0, 0.0, 0.0, -0.0, -0.0, 0.0, 0.0, 0.0, 0.0, -0.0, -0.0, 0.0, 0.0, 0.0, 0.0, -0.0, 0.0, 0.0, 0.0, -0.0, -0.0, 0.0, -0.0, 0.01, 0.0, 0.0, -0.0, 0.0, 0.01, 0.0], "structure": {"cell_A": [[0.0, 5.848, 0.0], [-9.671, 0.0, 0.0], [0.0, 0.0, 51.84]], "symbols": "F F Mn Mn F F F F Mn Mn F F F F Mn Mn F F F F Mn Mn F F F F Mn Mn F F F F Mn Mn F F F F Mn Mn F F F F Mn Mn F F F F Mn Mn F F F F Mn Mn F F F F Mn Mn F F F F Mn Mn F F F F Mn Mn F F F F Mn Mn F F Zn S Cu S Cu S Si S S Si S Cu S Cu S Zn Zn S Cu S Cu S Si S S Si S Cu S Cu S Zn Zn S Cu S Cu S Si S S Si S Cu S Cu S Zn Zn S Cu S Cu S Si S S Si S Cu S Cu S Zn", "substrate_atoms": 84, "positions_from_the_learned_potential_A": [[-3.37, 4.04, 6.73], [-3.89, 1.11, 6.73], [-0.0, 5.25, 7.56], [-2.42, 2.33, 7.56], [-1.47, 0.62, 8.38], [-0.95, 3.55, 8.38], [-3.37, 2.19, 9.45], [-3.89, 5.11, 9.45], [-0.0, 3.4, 10.28], [-2.42, 0.48, 10.28], [-1.47, 4.62, 11.1], [-0.95, 1.69, 11.1], [-3.37, 0.34, 12.17], [-3.89, 3.26, 12.17], [0.0, 1.55, 13.0], [-2.42, 4.48, 13.0], [-1.47, 2.77, 13.82], [-0.95, 5.69, 13.82], [-3.37, 4.34, 14.89], [-3.89, 1.41, 14.89], [0.0, 5.55, 15.72], [-2.42, 2.63, 15.72], [-1.47, 0.92, 16.54], [-0.95, 3.84, 16.54], [-3.37, 2.49, 17.61], [-3.89, 5.41, 17.61], [0.0, 3.7, 18.44], [-2.42, 0.78, 18.44], [-1.47, 4.92, 19.26], [-0.95, 1.99, 19.26], [-3.37, 0.64, 20.33], [-3.89, 3.56, 20.33], [0.0, 1.85, 21.16], [-2.42, 4.77, 21.16], [-1.47, 3.07, 21.98], [-0.95, 0.14, 21.98], [-3.37, 4.63, 23.05], [-3.89, 1.71, 23.05], [-4.84, -0.0, 23.88], [-2.42, 2.92, 23.88], [-1.47, 1.22, 24.7], [-0.95, 4.14, 24.7], [-8.2, 4.04, 6.73], [-8.72, 1.11, 6.73], [-4.84, 5.25, 7.56], [-7.25, 2.33, 7.56], [-6.31, 0.62, 8.38], [-5.78, 3.55, 8.38], [-8.2, 2.19, 9.45], [-8.72, 5.11, 9.45], [-4.84, 3.4, 10.28], [-7.25, 0.48, 10.28], [-6.31, 4.62, 11.1], [-5.78, 1.69, 11.1], [-8.2, 0.34, 12.17], [-8.72, 3.26, 12.17], [-4.84, 1.55, 13.0], [-7.25, 4.48, 13.0], [-6.31, 2.77, 13.82], [-5.78, 5.69, 13.82], [-8.2, 4.34, 14.89], [-8.72, 1.41, 14.89], [-4.84, 5.55, 15.72], [-7.25, 2.63, 15.72], [-6.31, 0.92, 16.54], [-5.78, 3.84, 16.54], [-8.2, 2.49, 17.61], [-8.72, 5.41, 17.61], [-4.84, 3.7, 18.44], [-7.25, 0.78, 18.44], [-6.31, 4.92, 19.26], [-5.78, 1.99, 19.26], [-8.2, 0.64, 20.33], [-8.72, 3.56, 20.33], [-4.84, 1.85, 21.16], [-7.25, 4.77, 21.16], [-6.31, 3.07, 21.98], [-5.78, 0.14, 21.98], [-8.2, 4.63, 23.05], [-8.72, 1.71, 23.05], [0.0, 0.0, 23.88], [-7.25, 2.92, 23.88], [-6.31, 1.22, 24.7], [-5.78, 4.14, 24.7], [-7.63, 1.01, 44.41], [-8.08, 3.1, 45.11], [-6.24, 3.85, 44.13], [-5.57, 0.09, 44.54], [-1.66, 1.13, 43.29], [-1.68, 3.16, 44.06], [-9.4, 3.7, 43.53], [-9.43, 5.84, 43.52], [-5.01, 2.85, 42.6], [-5.08, 0.73, 42.57], [-3.13, 5.84, 42.15], [-2.87, 3.57, 42.21], [-8.74, 3.06, 41.55], [-8.62, 0.81, 41.55], [-6.5, 0.11, 41.09], [-6.52, 3.65, 41.05], [-2.41, 0.73, 40.07], [-2.48, 3.02, 40.06], [-0.36, 3.71, 39.77], [-0.21, 0.1, 39.71], [-5.85, 0.79, 39.04], [-5.8, 3.03, 38.89], [-3.8, 3.69, 38.53], [-3.83, 5.81, 38.48], [-9.27, 2.88, 37.81], [-9.29, 0.76, 37.76], [-7.29, 0.1, 37.41], [-7.25, 3.72, 37.28], [-3.21, 3.03, 36.59], [-3.08, 0.8, 36.52], [-0.94, 0.09, 36.23], [-0.99, 3.64, 36.16], [-6.64, 0.73, 35.24], [-6.69, 3.03, 35.19], [-4.56, 3.71, 34.88], [-4.41, 0.1, 34.82], [-0.38, 0.79, 34.15], [-0.33, 3.03, 34.0], [-8.0, 3.69, 33.64], [-8.03, 5.81, 33.59], [-3.8, 2.88, 32.93], [-3.82, 0.76, 32.87], [-1.82, 0.1, 32.52], [-1.78, 3.72, 32.39], [-7.5, 3.02, 31.67], [-7.31, 0.79, 31.61], [-5.16, 0.1, 31.38], [-5.3, 3.66, 31.4], [-1.12, 0.71, 30.32], [-1.19, 3.02, 30.3], [-8.73, 3.7, 29.77], [-8.57, 0.11, 29.85], [-4.64, 0.73, 29.29], [-4.65, 2.99, 29.3], [-2.67, 3.64, 28.88], [-2.59, 5.76, 28.74], [-8.05, 2.88, 27.75], [-7.82, 0.75, 27.9], [-5.86, 0.22, 27.49], [-6.17, 3.98, 28.0], [-2.33, 2.88, 26.94], [-1.39, 0.84, 27.07], [-9.12, 0.05, 26.36], [-0.27, 3.78, 26.67]], "relaxed_positions_A": [[-3.37, 4.04, 6.73], [-3.89, 1.11, 6.73], [0.0, 5.25, 7.56], [-2.42, 2.33, 7.56], [-1.47, 0.62, 8.38], [-0.95, 3.55, 8.38], [-3.37, 2.19, 9.45], [-3.89, 5.11, 9.45], [0.0, 3.4, 10.28], [-2.42, 0.48, 10.28], [-1.47, 4.62, 11.1], [-0.95, 1.69, 11.1], [-3.37, 0.34, 12.17], [-3.89, 3.26, 12.17], [0.0, 1.55, 13.0], [-2.42, 4.48, 13.0], [-1.47, 2.77, 13.82], [-0.95, 5.69, 13.82], [-3.37, 4.34, 14.89], [-3.89, 1.41, 14.89], [0.0, 5.55, 15.72], [-2.42, 2.63, 15.72], [-1.47, 0.92, 16.54], [-0.95, 3.84, 16.54], [-3.37, 2.49, 17.61], [-3.89, 5.41, 17.61], [0.0, 3.7, 18.44], [-2.42, 0.78, 18.44], [-1.47, 4.92, 19.26], [-0.95, 1.99, 19.26], [-3.32, 0.65, 20.36], [-3.9, 3.58, 20.36], [0.01, 1.86, 21.16], [-2.43, 4.78, 21.19], [-1.56, 3.0, 21.93], [-0.83, 0.05, 21.9], [-3.28, 4.64, 23.22], [-3.98, 1.73, 23.13], [-4.95, -0.06, 23.88], [-2.37, 2.84, 23.87], [-1.66, 1.03, 24.4], [-0.6, 3.85, 24.5], [-8.2, 4.04, 6.73], [-8.72, 1.11, 6.73], [-4.84, 5.25, 7.56], [-7.25, 2.33, 7.56], [-6.31, 0.62, 8.38], [-5.78, 3.55, 8.38], [-8.2, 2.19, 9.45], [-8.72, 5.11, 9.45], [-4.84, 3.4, 10.28], [-7.25, 0.48, 10.28], [-6.31, 4.62, 11.1], [-5.78, 1.69, 11.1], [-8.2, 0.34, 12.17], [-8.72, 3.26, 12.17], [-4.84, 1.55, 13.0], [-7.25, 4.48, 13.0], [-6.31, 2.77, 13.82], [-5.78, 5.69, 13.82], [-8.2, 4.34, 14.89], [-8.72, 1.41, 14.89], [-4.84, 5.55, 15.72], [-7.25, 2.63, 15.72], [-6.31, 0.92, 16.54], [-5.78, 3.84, 16.54], [-8.2, 2.49, 17.61], [-8.72, 5.41, 17.61], [-4.84, 3.7, 18.44], [-7.25, 0.78, 18.44], [-6.31, 4.92, 19.26], [-5.78, 1.99, 19.26], [-8.17, 0.67, 20.35], [-8.75, 3.58, 20.35], [-4.82, 1.85, 21.17], [-7.26, 4.78, 21.15], [-6.34, 3.03, 21.9], [-5.68, 0.06, 21.91], [-8.1, 4.68, 23.1], [-8.76, 1.77, 23.1], [0.01, -0.02, 23.84], [-7.14, 2.91, 23.84], [-6.39, 1.19, 24.49], [-5.74, 4.11, 24.61], [-7.64, 1.02, 44.39], [-8.09, 3.11, 45.09], [-6.26, 3.86, 44.11], [-5.59, 0.1, 44.53], [-1.68, 1.14, 43.28], [-1.69, 3.17, 44.04], [-9.41, 3.71, 43.51], [-9.45, 5.85, 43.5], [-5.03, 2.86, 42.59], [-5.09, 0.74, 42.56], [-3.14, 5.85, 42.13], [-2.89, 3.58, 42.2], [-8.75, 3.07, 41.53], [-8.64, 0.82, 41.53], [-6.51, 0.12, 41.08], [-6.53, 3.66, 41.03], [-2.42, 0.74, 40.05], [-2.49, 3.03, 40.04], [-0.38, 3.72, 39.75], [-0.23, 0.11, 39.69], [-5.87, 0.8, 39.02], [-5.81, 3.04, 38.87], [-3.81, 3.7, 38.52], [-3.84, 5.82, 38.46], [-9.29, 2.89, 37.8], [-9.31, 0.77, 37.74], [-7.3, 0.11, 37.39], [-7.27, 3.73, 37.26], [-3.22, 3.04, 36.57], [-3.09, 0.81, 36.5], [-0.96, 0.1, 36.21], [-1.01, 3.65, 36.15], [-6.66, 0.74, 35.22], [-6.71, 3.04, 35.17], [-4.58, 3.72, 34.86], [-4.43, 0.11, 34.8], [-0.4, 0.8, 34.13], [-0.34, 3.04, 33.98], [-8.02, 3.7, 33.63], [-8.05, 5.82, 33.57], [-3.82, 2.89, 32.91], [-3.84, 0.77, 32.85], [-1.83, 0.11, 32.5], [-1.8, 3.73, 32.37], [-7.5, 3.04, 31.65], [-7.32, 0.81, 31.6], [-5.18, 0.12, 31.34], [-5.29, 3.69, 31.37], [-1.16, 0.76, 30.34], [-1.22, 3.07, 30.25], [-8.73, 3.75, 29.78], [-8.61, 0.15, 29.85], [-4.67, 0.77, 29.25], [-4.64, 3.02, 29.25], [-2.68, 3.71, 28.82], [-2.62, 5.83, 28.73], [-8.07, 2.92, 27.75], [-7.9, 0.78, 27.9], [-5.94, 0.24, 27.46], [-6.18, 3.99, 28.01], [-2.32, 3.02, 26.82], [-1.51, 0.97, 27.07], [-9.25, 0.12, 26.37], [-0.19, 3.76, 26.54]], "largest_force_eV_per_A": 0.059}, "run_times": ["structure search with the learned potential PET-MAD and D3 (148 atoms): 280 s on 16 vCPUs (AMD EPYC).", "r²SCAN+rVV10 potentials and edges of a bulk crystal in our DFT code, 2 runs (6 to 16 atoms): 6 to 27 s each on 16 vCPUs (AMD EPYC).", "HSE06 band edges of a bulk crystal in our DFT code, 2 runs (6 to 16 atoms): 15 to 20 s each on 16 vCPUs (AMD EPYC, Intel Xeon).", "r²SCAN+rVV10 relaxation of a slab in our DFT code, 3 runs (64 to 148 atoms): 71 to 3,945 s each on 16 vCPUs (AMD EPYC, Intel Xeon).", "r²SCAN+rVV10 single point of a slab in our DFT code, 3 runs (64 to 148 atoms): 33 to 445 s each on 16 vCPUs (AMD EPYC, Intel Xeon)."]}